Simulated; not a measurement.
{"subject": "a clean grain boundary", "material": "Si (diamond)", "boundary": "Σ9 (771)/(-5-57)[1-10] asymmetric tilt boundary", "method": "Plane-wave PAW DFT in our DFT code, at 0 K, without vibrations or spin–orbit coupling. The cell is a periodic bicrystal of 230 atoms, with two equivalent boundaries about 16 Å apart. r²SCAN relaxed its atoms (to 0.01 eV/Å, from a shaken start in place of the program's test for saddles) and its third vector, with the other two held at r²SCAN's bulk lattice. The boundary's energy is the bicrystal's excess over the perfect crystal, on the same k-points in the plane. The work of separation is the energy to part one boundary into two faces in the same repeat, so it has no plastic work and no larger reconstruction. The faces are as the cut leaves them, and may keep part of the boundary. r²SCAN relaxed the faces on a coarser mesh, and their energy is on the bicrystal's. The values in HSE06 and PBEsol are single points on r²SCAN's structures, scaled evenly to each method's own bulk volume. The bicrystal's mesh has 3 k-points, a Gaussian smearing of 0.01 eV is extrapolated to none, and the smooth cutoff's middle is 450 eV in r²SCAN, 300 eV in HSE06 and 450 eV in PBEsol. The search for lower electronic states was on for these energies.", "search": "Potentials only proposed the structures. 3,955 trials, many with annealing, varied the grains' slide and the boundary's number of atoms, in repeats of up to 2 coincidence cells. Most ran on Tersoff's and Kumagai's potentials for silicon, scaled to this lattice, and the learned potential PET-MAD ranked the best. The first two searches, which were independent, did not end on the same energy. r²SCAN relaxed 6 candidates, and this is the lowest that ended soundly, or the simplest within 0.003 J/m² plus 0.7% of it. The cut is the weakest that the potential found among 145 flat and wavy ones, with the two weakest compared in r²SCAN.", "lab_check": "Our energies of semiconductors' boundaries have no lab check, as we found no usable measurement in Si or Ge.", "our_tests": "These are of samples from all our crystals. Of 62 boundaries searched again, about three times as long and from other seeds, 4 fell by 3 to 5% in energy and no other by over 1%. In 30, grains 1.7 times as thick changed the energy by 1.3% on average (at most 6.5%), and the excess volume by 0.03 Å (10% of its mean). Relaxing 13 again, with no symmetry and the program's own tolerances and test for saddles, left 12 within 0.5%, while one grain of the other transformed. On six, VASP's r²SCAN was within 3% of our DFT code's in the work of separation, and in the energy within 4%, or 0.003 J/m² for a twin of 0.02.", "doubts": ["Its work of separation is an upper bound, as a larger repeat or a further search may find a weaker cut.", "Some of these results are doubtful; see the notes after them."], "geometry": {"disorientation_deg": 38.9, "lower_grain's_directions": {"x": "[1-10]", "y": "[1 1 -14]"}, "r²SCAN_lattice_constants_A": [5.444, 5.444, 5.444], "in_series": ["the misorientation of the (114) twin, on other planes through [1-10], at 64.8° (the plane's inclination to (114))"]}, "boundary_energy_J_m2": {"r²SCAN": 0.524, "HSE06": 0.514, "PBEsol": 0.439}, "work_of_separation_J_m2": {"r²SCAN": 2.75, "HSE06": 2.8, "PBEsol": 2.66}, "agreement": "The methods agree on the sign of the boundary's energy, and span 16% of r²SCAN's value. The methods agree on the sign of the work of separation, and span 5% of r²SCAN's value.", "r²SCAN_plain_faces": {"about": "r²SCAN relaxed the perfect crystal's slab, 14 Å thick or more and in its smallest repeat, at the flat cut on this plane that the potential found weakest. Where the grains' planes differ, it's the mean of their two slabs. The work to those faces is the work of that cleaving less the boundary's energy.", "work_of_cleaving_the_perfect_crystal_J_m2": 3.27, "work_of_separation_to_those_faces_J_m2": 2.74}, "r²SCAN_form": {"about": "A bond joins atoms within 2.95 Å. An atom is disturbed if its nearest shells, of twelve or more atoms, lie, as a root mean square, over a tenth of the shortest bond from their places in either grain. A hole's radius is the distance from its middle to the nearest nucleus. Counts are for one boundary.", "excess_volume_A3_per_A2": 0.12, "repeat_in_coincidence_cells": 2, "repeat's_area_A2": 147.5, "the_boundary's_plane_is": "no mirror or glide plane", "disturbed_atoms_per_nm2": 41.4, "net_bonds_missing_per_nm2": 0.0, "bonds_cut_in_separation_per_nm2": 9.5, "shortest_distances_A": {"bicrystal": {"Si–Si": 2.28}, "bulk": {"Si–Si": 2.36}}, "roomiest_hole's_radius_A": {"bicrystal": 2.8, "bulk": 2.36}}, "r²SCAN_sites": {"about": "The 12 most disturbed of the boundary's unlike sites, and then the bulk's.", "columns": ["element", "height_over_the_boundary_A", "in_each_repeat", "bonds", "shortest_bond_A", "mean_bond_A", "voronoi_volume_A3"], "rows": [["Si", 1.5, 1, 4, 2.38, 2.45, 22.9], ["Si", 1.62, 1, 4, 2.36, 2.41, 22.3], ["Si", -0.77, 1, 4, 2.28, 2.36, 19.2], ["Si", -0.96, 1, 4, 2.36, 2.47, 21.5], ["Si", 1.03, 1, 4, 2.36, 2.48, 22.2], ["Si", -2.02, 1, 4, 2.33, 2.38, 21.1], ["Si", -2.05, 1, 4, 2.33, 2.37, 20.1], ["Si", -0.91, 1, 4, 2.32, 2.36, 20.5], ["Si", -0.91, 1, 4, 2.33, 2.37, 20.6], ["Si", -1.34, 1, 4, 2.31, 2.34, 20.3], ["Si", 3.52, 1, 4, 2.35, 2.35, 20.3], ["Si", 1.09, 1, 4, 2.32, 2.36, 20.3], ["Si", "bulk", null, 4, 2.36, 2.36, 20.2]]}, "band_edges_eV": {"about": "The bicrystal's levels are of its sampled k-points alone, which can miss their extremes by tenths of an eV, and a level within about 0.05 eV of an edge can't be told from it. The grains' edges are the perfect crystal's, aligned by the potentials at the atoms in their middles, and where the grains differ, the edge nearer to midgap is taken, and their offset alone narrows the cell's gap. A level beyond its edge, or a gap wider than the crystal's, comes from that sampling or the thin grains, and means only that no level was found in the gap there.", "r²SCAN": {"gap": 0.86, "the_perfect_crystal's_gap": 0.8, "highest_filled_level_over_the_valence_edge": -0.09, "lowest_empty_level_over_the_conduction_edge": 0.03, "upper_grain's_edges_over_the_lower's": -0.05}, "HSE06": {"gap": 1.24, "the_perfect_crystal's_gap": 1.14, "highest_filled_level_over_the_valence_edge": -0.09, "lowest_empty_level_over_the_conduction_edge": 0.06, "upper_grain's_edges_over_the_lower's": -0.05}, "PBEsol": {"gap": 0.57, "the_perfect_crystal's_gap": 0.49, "highest_filled_level_over_the_valence_edge": -0.08, "lowest_empty_level_over_the_conduction_edge": 0.05, "upper_grain's_edges_over_the_lower's": -0.05}}, "r²SCAN_other_forms": [{"repeat_in_coincidence_cells": 2, "boundary_energy_J_m2": 0.532, "excess_volume_A3_per_A2": 0.08}, {"repeat_in_coincidence_cells": 2, "boundary_energy_J_m2": 0.534, "excess_volume_A3_per_A2": 0.13}], "r²SCAN_structure": {"about": "The relaxed bicrystal, in Cartesian Å. One boundary lies at z = 15.85, and the other at about -1.", "cell": [[7.699, 0.0, 0.0], [1.925, 19.152, 0.0], [3.834, -8.104, 31.709]], "atoms": ["Si 1.92 16.56 0.66", "Si 4.04 17.73 0.67", "Si 7.52 17.75 0.69", "Si 5.79 16.21 0.94", "Si 3.84 12.48 1.11", "Si 7.71 12.39 1.18", "Si 5.75 11.09 1.29", "Si 1.95 11.07 1.29", "Si 1.92 5.77 1.83", "Si 5.78 5.77 1.84", "Si 7.70 7.13 1.86", "Si 3.85 7.12 1.86", "Si 7.69 1.29 2.06", "Si 3.84 1.48 2.29", "Si 1.96 0.07 2.47", "Si 5.73 0.08 2.49", "Si 9.62 15.36 2.78", "Si 5.78 15.12 2.96", "Si 3.79 13.92 2.98", "Si 7.76 13.90 3.00", "Si 5.76 9.99 3.38", "Si 1.94 9.98 3.39", "Si 7.70 8.67 3.57", "Si 3.85 8.64 3.59", "Si 5.79 4.42 3.77", "Si 1.90 4.43 3.77", "Si 7.70 3.01 3.79", "Si 3.85 3.11 3.97", "Si 1.93 -1.04 4.51", "Si 5.76 -1.04 4.53", "Si 5.78 16.75 4.66", "Si 9.62 16.79 4.67", "Si 3.81 12.82 5.06", "Si 7.74 12.80 5.08", "Si 5.77 11.51 5.16", "Si 1.93 11.44 5.20", "Si 7.70 7.39 5.53", "Si 3.85 7.35 5.53", "Si 1.91 6.00 5.57", "Si 5.79 5.99 5.57", "Si 7.70 1.90 5.94", "Si 3.85 1.92 6.02", "Si 1.93 0.56 6.21", "Si 5.77 0.57 6.22", "Si 5.78 15.65 6.74", "Si 9.62 15.68 6.77", "Si 3.84 14.33 6.88", "Si 7.71 14.32 6.88", "Si 5.76 10.28 7.17", "Si 9.64 10.23 7.19", "Si 7.69 8.92 7.31", "Si 3.86 8.87 7.33", "Si 1.91 4.83 7.62", "Si 5.79 4.82 7.62", "Si 7.70 3.47 7.73", "Si 3.85 3.50 7.77", "Si 1.93 -0.57 8.28", "Si 5.77 -0.56 8.29", "Si 3.85 -1.92 8.48", "Si 7.70 -1.90 8.56", "Si 3.83 13.16 8.93", "Si 7.72 13.15 8.93", "Si 5.77 11.80 8.97", "Si 9.63 11.76 8.97", "Si 7.69 7.71 9.30", "Si 3.86 7.64 9.34", "Si 9.59 6.35 9.42", "Si 5.81 6.34 9.44", "Si 7.70 2.36 9.83", "Si 3.85 2.40 9.84", "Si 1.94 1.04 9.97", "Si 5.76 1.04 9.99", "Si 5.78 16.04 10.53", "Si 9.62 16.14 10.71", "Si 3.83 14.73 10.73", "Si 7.72 14.73 10.73", "Si 5.77 10.51 10.91", "Si 9.63 10.48 10.93", "Si 7.68 9.17 11.11", "Si 3.86 9.16 11.12", "Si 9.56 5.25 11.50", "Si 5.83 5.23 11.52", "Si 3.84 4.03 11.54", "Si 7.70 3.79 11.72", "Si 1.97 -0.08 12.01", "Si 5.74 -0.07 12.04", "Si 3.86 -1.48 12.21", "Si 7.70 -1.29 12.44", "Si 5.77 12.04 12.64", "Si 9.63 12.02 12.64", "Si 3.85 13.38 12.67", "Si 7.70 13.38 12.67", "Si 3.87 8.06 13.21", "Si 7.67 8.08 13.21", "Si 9.61 6.76 13.32", "Si 5.78 6.67 13.39", "Si 3.83 2.94 13.56", "Si 9.80 1.41 13.81", "Si 5.59 1.43 13.83", "Si 7.70 2.59 13.84", "Si 3.86 -1.92 14.51", "Si 9.63 10.98 14.73", "Si 5.77 11.02 14.74", "Si 7.73 -1.49 14.89", "Si 7.69 9.69 14.93", "Si 3.86 9.69 14.93", "Si 3.82 14.07 14.94", "Si 7.74 14.08 14.94", "Si 3.84 0.32 15.09", "Si 9.61 5.58 15.36", "Si 5.83 -2.80 15.44", "Si 9.60 -2.82 15.44", "Si 5.77 5.47 15.48", "Si 3.78 4.19 15.57", "Si 7.75 4.16 15.59", "Si 5.78 13.09 15.87", "Si 9.63 13.01 15.89", "Si 7.78 0.30 16.89", "Si 7.69 8.53 16.94", "Si 3.85 8.53 16.95", "Si 9.62 7.18 17.08", "Si 5.77 7.16 17.11", "Si 3.80 0.61 17.34", "Si 8.36 2.68 17.36", "Si 3.14 2.87 17.48", "Si 5.75 -2.66 17.77", "Si 9.66 -2.77 17.78", "Si 5.83 -0.32 18.12", "Si 9.60 -0.49 18.17", "Si 5.78 13.13 18.22", "Si 9.62 13.15 18.23", "Si 7.68 -3.68 18.66", "Si 3.87 -3.72 18.70", "Si 7.70 9.79 18.95", "Si 3.85 9.79 18.97", "Si 7.70 12.14 19.16", "Si 11.55 12.15 19.16", "Si 9.61 6.66 19.38", "Si 5.77 6.64 19.40", "Si 7.73 3.25 19.65", "Si 3.76 3.36 19.73", "Si 9.61 8.92 20.00", "Si 5.79 8.91 20.00", "Si 7.70 5.58 20.22", "Si 3.83 5.64 20.27", "Si 5.80 0.04 20.44", "Si 9.60 0.02 20.46", "Si 5.75 2.39 20.63", "Si 9.60 2.36 20.77", "Si 7.69 -3.29 20.98", "Si 3.85 -3.29 21.00", "Si 3.85 -0.97 21.35", "Si 7.69 -0.97 21.41", "Si 7.70 12.57 21.50", "Si 11.54 12.56 21.51", "Si 9.62 -4.26 21.94", "Si 5.77 -4.26 21.94", "Si 5.79 9.30 22.28", "Si 9.60 9.30 22.29", "Si 5.77 11.63 22.50", "Si 9.61 11.63 22.53", "Si 7.69 5.98 22.60", "Si 11.54 6.01 22.62", "Si 5.76 2.78 22.99", "Si 9.61 2.74 23.07", "Si 11.55 8.31 23.14", "Si 7.70 8.27 23.22", "Si 9.62 5.04 23.59", "Si 5.76 5.07 23.61", "Si 3.85 -0.58 23.68", "Si 7.69 -0.59 23.71", "Si 3.86 1.75 23.92", "Si 7.67 1.75 23.93", "Si 5.76 -3.85 24.27", "Si 9.62 -3.85 24.27", "Si 9.62 -1.51 24.70", "Si 5.76 -1.52 24.71", "Si 5.77 12.02 24.80", "Si 9.61 12.01 24.86", "Si 7.69 -4.81 25.21", "Si 3.84 -4.81 25.23", "Si 11.56 8.69 25.44", "Si 7.71 8.66 25.58", "Si 11.56 11.03 25.75", "Si 7.66 11.01 25.77", "Si 9.63 5.40 25.94", "Si 5.75 5.47 25.99", "Si 7.67 2.13 26.21", "Si 11.55 2.13 26.21", "Si 9.69 7.69 26.48", "Si 5.73 7.79 26.56", "Si 7.68 4.41 26.81", "Si 11.54 4.39 26.83", "Si 9.61 -1.10 27.05", "Si 5.76 -1.09 27.05", "Si 9.61 1.26 27.24", "Si 5.76 1.25 27.26", "Si 7.66 -4.38 27.51", "Si 3.85 -4.42 27.55", "Si 11.54 -2.10 27.98", "Si 7.67 -2.08 27.99", "Si 11.55 11.53 28.04", "Si 7.63 11.37 28.09", "Si 9.57 -5.34 28.43", "Si 5.79 -5.45 28.44", "Si 10.32 8.18 28.73", "Si 5.10 8.37 28.85", "Si 9.65 10.43 28.87", "Si 7.69 3.89 29.10", "Si 11.54 3.87 29.13", "Si 9.61 2.52 29.26", "Si 5.77 2.51 29.27", "Si 5.68 10.75 29.32", "Si 11.53 -1.96 30.32", "Si 7.68 -2.04 30.34", "Si 5.71 6.89 30.62", "Si 9.67 6.86 30.64", "Si 7.69 5.58 30.73", "Si 9.63 -5.29 30.77", "Si 5.71 -5.31 30.77", "Si 11.55 5.46 30.85", "Si 9.62 10.73 31.12", "Si 5.72 -3.03 31.27", "Si 9.64 -3.02 31.27", "Si 9.60 1.36 31.28", "Si 5.77 1.35 31.28", "Si 11.50 -6.61 31.32", "Si 7.68 0.02 31.47", "Si 11.53 0.07 31.48", "Si 7.67 -6.18 31.70"]}, "notes_on_the_results": {"doubts": ["Few or none of the search's random starts led straight to this form, so a lower one may well exist.", "The grains are distorted even in their middles (an atom's neighbours lie up to 0.17 Å from their places), so the two boundaries interact. ", "Its other forms may differ from it only in their grains' thickness.", "In r²SCAN, HSE06 and PBEsol the cleaved cell is spin-polarised."]}, "run_times": ["search for the boundary's low forms, on Tersoff's potential for silicon (in LAMMPS) and the learned potential PET-MAD, 2 runs: 1,213 to 1,607 s each on 16 vCPUs (AMD EPYC).", "search for the boundary's low forms, on Kumagai's potential for silicon (in LAMMPS) and the learned potential PET-MAD, 2 runs: 1,177 to 1,570 s each on 16 vCPUs (AMD EPYC, Intel Xeon).", "r²SCAN relaxation of the bulk, in our DFT code (2 atoms): 4 s on 16 vCPUs (AMD EPYC).", "r²SCAN relaxation of one form of the boundary, with single points of it and of the perfect crystal, in our DFT code, 3 runs (230 to 232 atoms): 90 to 142 s each on 32 vCPUs (AMD EPYC 9755, Intel Xeon).", "r²SCAN relaxation of one form of the boundary, with single points of it and of the perfect crystal, in our DFT code, 3 runs (112 to 116 atoms): 90 to 111 s each on 16 vCPUs (AMD EPYC, AMD EPYC 9755, Intel Xeon).", "r²SCAN single points of the bicrystal and the perfect crystal, in our DFT code, 3 runs (230 to 232 atoms): 127 to 324 s each on 32 vCPUs (AMD EPYC, Intel Xeon).", "search for the weakest cut, on the learned potential PET-MAD (230 atoms): 376 s on 16 vCPUs (AMD EPYC).", "r²SCAN relaxation and single point of the cleaved cell, in our DFT code, 2 runs (230 atoms): 2,383 to 4,560 s each on 32 vCPUs (AMD EPYC 9755, Intel Xeon).", "HSE06 relaxation of the bulk, in our DFT code (2 atoms): 17 s on 16 vCPUs (AMD EPYC).", "HSE06 single points of the bicrystal and the perfect crystal, in our DFT code (230 atoms): 47 s on one H100.", "HSE06 single point of the cleaved cell, in our DFT code (230 atoms): 85 s on one H100.", "PBEsol relaxation of the bulk, in our DFT code (2 atoms): 4 s on 16 vCPUs (AMD EPYC).", "PBEsol single points of the bicrystal and the perfect crystal, in our DFT code (230 atoms): 162 s on 32 vCPUs (Intel Xeon).", "PBEsol single point of the cleaved cell, in our DFT code (230 atoms): 649 s on 32 vCPUs (Intel Xeon).", "search for the perfect crystal's weakest flat cut, on the learned potential PET-MAD (52 atoms): 51 s on 8 vCPUs (AMD EPYC).", "r²SCAN relaxation and single point of the cleaved cell, in our DFT code, 2 runs (52 atoms): 234 to 273 s each on 16 vCPUs (AMD EPYC)."]}